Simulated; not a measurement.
{"formula": "Sr3PBr3", "space_group": "I4_132", "property": "band gap", "method": {"name": "HSE06, without phonons or spin–orbit coupling, but for the values that name the coupling", "program": "dft", "known_error": "In our tests on 150 semiconductors to which it gave 1 to 4 eV, HSE06 missed the measured gap by 0.3 eV on average, and was up to about 1 eV too narrow in ionic ones."}, "caution": "The crystal's structure or ground state is in some doubt; see the notes after the results.", "structure": {"cell": {"a": 12.379}, "sites": [["Sr", "24g", 0.125, 0.1173, 0.3673], ["P", "8a", 0.125, 0.125, 0.125], ["Br", "24h", 0.125, 0.376, 0.874]], "relaxed_in": "r²SCAN+rVV10", "starting_structure": "a guess, made by putting other elements into another crystal's structure, and relaxing or resizing it with learned potentials"}, "values": {"band_gap_eV": 2.71, "gap_type": "indirect", "valence_top_at": "H", "conduction_bottom_at": "Γ", "least_direct_gap_eV": 2.74, "least_direct_gap_at": "Γ", "band_gap_with_spin_orbit_eV": 2.71}, "ground_state": {"method": "r²SCAN+rVV10", "program": "dft", "energy_above_hull_meV_per_atom": 0, "band_gap_eV": 2.22, "magnetic_order": "none"}, "notes_on_the_results": {"notes": ["Spin–orbit coupling doesn't change the gap in r²SCAN on this structure, and so is taken not to change HSE06's.", "The remaining notes are on the crystal's structure and ground state.", "Learned potentials relaxed some other structures of this formula and put them higher, and DFT didn't calculate them, so one may still be lower."]}, "run_times": {"this_property": ["HSE06 single point with band energies (28 atoms, 3×3×3 k-mesh, bands at 3 k-points): 69 s on 32 vCPUs (Intel Xeon).", "r²SCAN single point, 2 runs (28 atoms): 30 s (3×3×3 k-mesh) and 41 s (4×4×4 k-mesh) on 4 vCPUs (Intel Xeon).", "r²SCAN single point with band energies (28 atoms, 3×3×3 k-mesh, bands at 8 k-points): 14 s on 16 vCPUs (AMD EPYC).", "r²SCAN single point with band energies (28 atoms, 3×3×3 k-mesh, bands at 4 k-points): 39 s on 4 vCPUs (Intel Xeon).", "r²SCAN+SOC single point with band energies (28 atoms, 3×3×3 k-mesh, with a search for the band edges over many further k-points): 1.8 min on 16 vCPUs (AMD EPYC).", "Together these used 77 vCPU-minutes.", "Of these, the runs added for a study of the band edges with spin–orbit coupling (methods run: r²SCAN, r²SCAN+SOC) used 40 vCPU-minutes.", "A calculation may also rest on runs that weren't added for it."]}}